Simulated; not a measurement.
{"series": "Thermal ALD from TiBr4 and Al(CH3)3 and then H2", "what_changes": "the film or its face", "about": "These values are gathered from the members' own records, and the series may have further members that aren't given here. A pair of members is compared in the methods that have both. The methods disagree on it if two put it in opposite orders, each by more than any stated margin, and it's otherwise too close to tell if one is within that margin. Signs are counted likewise. A percentage is null where the mean size is within the margin. Agreement between methods doesn't show that they're right.", "quantities": [{"quantity": "the width of the film's window of self-limited growth up to 400 °C, in K (25 for each temperature in it)", "methods_and_checks": ["Our own mean-field simulations of thermal ALD on one face of the film, every 25 °C from 50 to 650 °C, with rate constants from plane-wave DFT: rev-vdW-DF2's structures and vibrations, and each functional's single points. Doses are 10 Pa of the precursor for 2 s and 100 Pa of each co-reactant for 10 s. optB88-vdW is close kin to rev-vdW-DF2, and RPBE has no dispersion, which can give a molecule a false barrier to landing. The model has only the film's own surface and buries free carbon only where a quantity says so, so it can miss the decomposition that ends a real window. It assumes that by-products never return, so that an uphill cycle can run, that a dose of Si or B limits itself, and that just one layer of a compound film can react in a cycle, and mixes freely. It also assumes that H and a co-reactant's own species don't crowd the precursor's, though in DFT's layers they do. Many windows rest on that, so a note gives rev-vdW-DF2's value with shared crowding where it differs. Each cycle has its own list of steps, whose choice can change a carbon-bearing precursor's growth hundreds of times, and decide whether there is any. A full layer can jam, since a step's products need their whole size in it, which can give a false lack of growth. Growth can be very sensitive to those sizes: making one residue 7% smaller cut one cycle's a hundredfold, and giving fragments that differ only in H their own sizes, in place of one, moved some onsets by over 200 K, in several functionals alike. Growth counts as the film's where it's near its composition, the precursor doesn't go on depositing with its residues, and no one foreign solid stays favoured, with over one atom a nm² of its foreign elements on the face, through all the doses (in unlimited growth, the precursor's) of the last cycle, or of most of the last ones where they swing. One usually is after some dose, so a real film may be impure. Growth doesn't count as self-limited where a longer dose of the precursor, or of a co-reactant with Al or Zn, was found to raise the deposit steeply, to several layers. All four functionals put every checked deposition from a halide, a carbonyl or RuO4 too far uphill, by about half of its enthalpy's mean size, so a lack of growth, or etching, may be false even where they agree. This model missed our pass mark against published processes (70% of each outcome right, and temperatures within 50 K, better than guessing their median and 75% in order). So did an earlier version, whose cases guided its changes. It ran at its own doses, on flat faces, and is fitted to no case, but wasn't built blind to any. Growth counted, self-limited or not, at any temperature that the paper tried, unless one foreign solid stayed favoured. The figures are rev-vdW-DF2's. Its new cases are too few for a pass. Of 6 processes that grew the metal, it grew it in 3, but all of those are just old cases with one more dose. In 6 that grew an oxide or a nitride, it grew no metal, but nothing else either. For 7 precursors, its temperatures of decomposition were a mean 219 K from the published ones (42% of the absolute temperature; +162 K with its sign), or 120 K (23%; +40 K) if their carbon can become graphite, against 85 K for guessing their median. Many of the published ones are only upper bounds, and one is disputed. On the old cases, which are no test of the changes, it grew the metal in 19 of the 24 that did (RPBE in 4, and rev-vdW-DF2 in 2 if every adsorbate crowds every other), and wrongly in 3 of the 11 that didn't. It was off by 78 K (16%; +58 K) in 18 lowest reported temperatures of growth, against 47 K for guessing, and by 267 K (50%; +255 K) in 8 of decomposition, or 126 K (24%; +37 K) with graphite, against 86 K. Temperatures outside 50 to 650 °C count as those ends, and without graphite 9 of the 15 precursors didn't decompose below 650 °C. Most of the processes that grew the metal burn the ligands of Ru, Rh or Ir, and none confirms the model's growth from a chloride, or of a silicide or an aluminide. The model also missed our pass mark on published processes for Co, Cu, Ni, Pt, W and four nitrides, with no silicide or aluminide among them. They were listed beforehand, but the model was then changed after runs on closely related cycles, and a few weren't calculated. In rev-vdW-DF2 it grew the metal in 13 of 15 that did (7 if every adsorbate crowds every other, and 4 in RPBE), though two of those were only a Cu precursor's own decomposition. The count stayed at 13 until more of nitrogen's steps were added, which made it 14, but that came after these results had been seen, so the gain is no test. It grew the metal in just 2 of 12 more that had been set aside as poorer tests. It grew a conducting nitride in 2 of 10 that did, and only from 450 °C. Of 28 that gave an oxide, another nitride or nothing, it wrongly grew the conductor in 11 (4 with that crowding), and nothing in 14. With O₂ or O₃ as the only co-reactant, all 12 processes of Co, Cu, Ni and W really gave oxides, but it gave the metal in 7. It was off by a mean 122 K (23% of the absolute temperature; +89 K with its sign) in 11 lowest reported temperatures of growth, most of all on the nitrides, against 79 K for guessing their median. In 11 temperatures of decomposition, many only bounds and none on Cu or Ni, it was off by 264 K (51%; +264 K), or 135 K (26%; +84 K) with graphite, against 66 K. Those figures count as 650 °C the 2 that didn't grow below that, and the 7 that didn't decompose (1 with graphite)."], "members": [{"member": "Al₃Ti(110)", "note": "TiBr3 leaves as fast as its vapour pressure in the model allows at 175 to 200 °C in rev-vdW-DF2; 200 to 275 °C in r²SCAN+rVV10; 200 to 250 °C in optB88-vdW. That rate is an upper bound, and the pressure can be several powers of ten off, so any etching, onset or end of growth there is unsure. At 350 °C in optB88-vdW the cycles don't settle, but swing, and their mean is given. Such swings need the model's uniform layer, and may not be real. In rev-vdW-DF2 at 250 to 400 °C a dose converts or removes nearly all of the main solid in the one layer within reach, so with a deeper reach it might go on. Near or below the simulated amounts of C*, DFT's layers rebuild the face or react, so their saturation is unsure, and a real face may go on reacting.", "rev-vdW-DF2": 0.0, "r²SCAN+rVV10": 0.0, "optB88-vdW": 0.0, "RPBE": 0.0}, {"member": "γ-TiAl(110)", "note": "TiBr3 leaves as fast as its vapour pressure in the model allows at 200 and 250 °C in r²SCAN+rVV10; 200 to 225 °C in optB88-vdW. That rate is an upper bound, and the pressure can be several powers of ten off, so any etching, onset or end of growth there is unsure. At 350 to 375 °C in r²SCAN+rVV10; 350 °C in optB88-vdW the cycles don't settle, but swing, and their mean is given. Such swings need the model's uniform layer, and may not be real. Up to 400 °C the film is etched as TiBr3 in only some functionals (325 to 375 °C in r²SCAN+rVV10; 125 to 400 °C in RPBE), so that may be their error. At 125 °C that gas's vapour pressure is about 1e-7 Pa in rev-vdW-DF2, 1e-9 Pa in r²SCAN+rVV10, 1e-9 Pa in optB88-vdW and 1e11 Pa in RPBE. Near or below the simulated amounts of C*, DFT's layers rebuild the face or react, so their saturation is unsure, and a real face may go on reacting.", "rev-vdW-DF2": 0.0, "r²SCAN+rVV10": 0.0, "optB88-vdW": 0.0, "RPBE": 0.0}], "agreement": {"margin": 25.0, "all methods but RPBE": {"on_each_member's_sign": {"agree": 0, "disagree": 0, "too_close_to_tell": 2}, "on_each_pair's_order": {"agree": 0, "disagree": 0, "too_close_to_tell": 1}}, "all methods": {"on_each_member's_sign": {"agree": 0, "disagree": 0, "too_close_to_tell": 2}, "on_each_pair's_order": {"agree": 0, "disagree": 0, "too_close_to_tell": 1}}, "r²SCAN+rVV10 against rev-vdW-DF2": {"on_each_member's_sign": {"agree": 0, "disagree": 0, "too_close_to_tell": 2}, "on_each_pair's_order": {"agree": 0, "disagree": 0, "too_close_to_tell": 1}, "mean_difference": 0.0, "mean_absolute_difference_as_percent_of_the_mean_size": null, "mean_absolute_difference_in_changes_between_members_as_percent_of_their_mean_size": null}, "optB88-vdW against rev-vdW-DF2": {"on_each_member's_sign": {"agree": 0, "disagree": 0, "too_close_to_tell": 2}, "on_each_pair's_order": {"agree": 0, "disagree": 0, "too_close_to_tell": 1}, "mean_difference": 0.0, "mean_absolute_difference_as_percent_of_the_mean_size": null, "mean_absolute_difference_in_changes_between_members_as_percent_of_their_mean_size": null}, "RPBE against rev-vdW-DF2": {"on_each_member's_sign": {"agree": 0, "disagree": 0, "too_close_to_tell": 2}, "on_each_pair's_order": {"agree": 0, "disagree": 0, "too_close_to_tell": 1}, "mean_difference": 0.0, "mean_absolute_difference_as_percent_of_the_mean_size": null, "mean_absolute_difference_in_changes_between_members_as_percent_of_their_mean_size": null}}}]}